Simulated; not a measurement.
{"material": "Cmm2 V₂MoO₈(010) on P-4m2 InGaP₂(100) [zincblende (110)]", "family": "junctions of semiconductors and insulators", "design": {"substrate": "InGaP2", "film": "V2MoO8", "fit": 1}, "method": "One abrupt interface between two stoichiometric slabs in vacuum, at 0 K, with the film strained to the substrate. The bulk runs that line the slabs up are on that build too, but HSE06's edges are from an earlier one, and keep the places that they have there against the middle of r²SCAN+rVV10's gap. Indices are on the axes of each space group's standard setting. Each crystal was relaxed beforehand in r²SCAN+rVV10 in VASP. The learned potential PET-MAD ranked its faces and endings, and with D3 chose the arrangement, and but for magnetic metals and some other magnets set the film's thinning and inner displacements and each slab's far face, which DFT at first holds as they are. On earlier builds of our DFT code (PAW, 480 eV, dipole correction), r²SCAN+rVV10 first relaxed up to 6 Å on each side of the interface, and the same atoms of each slab alone, for up to three pairs of endings. The reported pair is the one that then had the highest work of separation less the cost of its two cuts, which is the potential's less what the bare slabs gain in DFT. Our DFT code's own optimiser moved every atom of the film, in the joined cell and alone, and the substrate's outer layers in the joined cell. The bare substrate stayed as it was. Band edges are those of the unstrained bulk crystals in HSE06, plus any spin–orbit shift, lined up by the atoms' potentials in each slab's middle, and followed to the interface along any field there. The spin–orbit shifts of InGaP₂ and V₂MoO₈ are from r²SCAN in VASP.", "check_against_measurements": {"summary": "The valence offsets were compared with published measurements on 103 pairs, whatever face was measured, and the conduction offsets on 40, many of them derived from measured gaps. They were 0.91 and 0.93 eV off (root mean square). Half of the valence offsets were within 0.38 eV, but 19 missed by over 1 eV, and the worst by 3.9 eV. Sorted afterwards, those with a face that is said to be made neutral by a partly filled plane, or with a warning of a field, did no better than predicting no change, and those with a gap of over 6 eV were about 1.2 eV off. The work and the dipole are unchecked. About a fifth of the library was added after this comparison: most of its magnets, ordered alloys and semimetals, every crystal of over 24 atoms, and those with Pr, Nd or a noble gas.", "properties": {"valence offset": {"bar": "missed, with a mean error in a change of 0.92 eV, against a bar of 0.35 and 1.76 for predicting no change", "least_change_taken_as_resolved": "0.95 eV"}, "conduction offset": {"bar": "missed, with a mean error in a change of 0.70 eV, against a bar of 0.35 and 1.42 for predicting no change", "least_change_taken_as_resolved": "0.95 eV"}}}, "known_limit": "Our DFT code often warns that a k-mesh, which is shifted off Γ, lacks the crystal's symmetry. For 107 bulk crystals with that warning, the HSE06 gaps were within 0.1 eV of VASP's. Its effect on the slabs is untested.", "warnings": ["Under this face, InGaP₂'s ordered cell has planes with unlike shares of In and Ga, where a random alloy's are alike. So its bare levels and the values belong to this ordering and ending, and needn't be the alloy's.", "InGaP₂ is a small ordered cell, which stands for a crystal whose mixed atoms are usually disordered. Its gap and band edges may differ from a random one's by a few tenths of an eV.", "Nothing tests how far the two crystals would react in time, or whether this interface could be grown. Other faces, endings or oxygen contents can give very different values."], "caution": "Some of these results are doubtful; see the notes after them.", "substrate": {"formula": "InGaP2", "space_group": "P-4m2", "lattice_lengths_A": [3.985, 3.985, 5.709], "face": "(100)", "cells_in_the_ending": 1, "outer_planes_before_relaxing": "GaP, InP at 2.0 Å", "on_the_relaxed_bare_face": "each element's outermost atom lies at a depth of 0.0 Å for P, 0.7 Å for Ga and 2.1 Å for In", "hse06_gap_eV": 1.78, "r2scan_rvv10_gap_without_spin_orbit_coupling_eV": 1.39, "spin_orbit_coupling_included": true, "bare_ionisation_energy_eV": 5.76, "bare_electron_affinity_eV": 3.98}, "film": {"formula": "V2MoO8", "space_group": "Cmm2", "lattice_lengths_A": [3.654, 19.198, 3.999], "face": "(010)", "cells_in_the_ending": 1, "outer_planes_before_relaxing": "O, VO at 0.4 Å, O at 2.1 Å", "on_the_relaxed_bare_face": "each element's outermost atom lies at a depth of 0.0 Å for O, 0.4 Å for V and 4.0 Å for Mo", "note": "The lattice lengths are the unstrained crystal's, and the bare levels the strained film's.", "hse06_gap_eV": 1.95, "r2scan_rvv10_gap_without_spin_orbit_coupling_eV": 1.0, "spin_orbit_coupling_included": true, "bare_ionisation_energy_eV": 7.96, "bare_electron_affinity_eV": 6.01}, "fit": "3 cells of V₂MoO₈(010) on 2 of InGaP₂(100), with [001] along [010], in 45.5 Å² and 147 atoms; the film is strained by +4.2% and −0.4% in the plane, and started at −1.8% along its normal", "values": {"valence_offset_eV": null, "conduction_offset_eV": null, "work_of_separation_J_per_m2": null, "shortest_distance_across_A": 1.65, "interface_dipole_eV": null, "alignment": null}, "standard_errors": {}, "definitions": {"valence_offset_eV": "The film's valence edge less the substrate's.", "conduction_offset_eV": "The film's conduction edge less the substrate's.", "work_of_separation_J_per_m2": "The energy to part the interface into two relaxed slabs, with the film still strained.", "shortest_distance_across_A": "The shortest distance between an atom of the substrate and one of the film.", "interface_dipole_eV": "How far joining raises the film's levels against the substrate's, from where a common vacuum level puts them."}, "search": ["InGaP₂ ends, before relaxing and in one cell of its face, in GaP, InP at 2.0 Å", "V₂MoO₈ ends, before relaxing and in one cell of its face, in O, VO at 0.4 Å, O at 2.1 Å", "InGaP₂'s indices are on its ordered cell's axes, and its (100) is the (110) face of its parent zincblende"], "other_endings": null, "bonding": "shortest distance across 1.65 Å (O–P, the film's atom first); contacts within 1.17 times their covalent radii and 0.7 Å of both atoms' shortest: O–P 2.2 per nm² at 1.65 Å, O–Ga 4.4 per nm² at 1.84–1.88 Å, V–P 2.2 per nm² at 2.44 Å", "structure": {"cell_A": [[3.985, 0.0, 0.0], [0.0, 11.418, 0.0], [0.0, 0.0, 64.0]], "symbols": "In P Ga P In P Ga P In P Ga P In P Ga P In P Ga P In P Ga P In P Ga P In P Ga P In P Ga P In P Ga P In P Ga P In P Ga P O V O O Mo O O O O V O O V O O Mo O O O O V O O V O O Mo O O O O V O O V O O Mo O O O O V O O V O O Mo O O O O V O O V O O Mo O O O O V O O V O O Mo O O O O V O O V O O Mo O O O O V O O V O O Mo O O O O V O", "substrate_atoms": 48, "positions_from_the_learned_potential_A": [[3.98, 11.01, 7.27], [1.99, 3.95, 6.7], [1.99, 2.84, 8.82], [0.0, 1.53, 8.84], [0.0, 11.41, 10.88], [1.99, 4.13, 10.84], [1.99, 2.85, 12.85], [0.0, 1.55, 12.85], [0.0, 0.0, 14.84], [1.99, 4.16, 14.84], [1.99, 2.85, 16.83], [0.0, 1.55, 16.83], [0.0, 0.0, 18.82], [1.99, 4.16, 18.82], [1.99, 2.85, 20.81], [0.0, 1.55, 20.81], [0.0, 0.0, 22.81], [1.99, 4.16, 22.81], [1.99, 2.94, 24.82], [3.98, 1.62, 24.82], [0.01, 11.22, 26.54], [1.99, 4.29, 26.82], [2.06, 2.66, 28.44], [0.05, 1.35, 28.54], [3.98, 5.31, 7.27], [1.99, 9.66, 6.7], [1.99, 8.55, 8.82], [0.0, 7.24, 8.84], [0.0, 5.7, 10.88], [1.99, 9.84, 10.84], [1.99, 8.56, 12.85], [0.0, 7.26, 12.85], [0.0, 5.71, 14.84], [1.99, 9.87, 14.84], [1.99, 8.56, 16.83], [0.0, 7.26, 16.83], [0.0, 5.71, 18.82], [1.99, 9.87, 18.82], [1.99, 8.56, 20.81], [0.0, 7.26, 20.81], [0.0, 5.71, 22.81], [1.99, 9.87, 22.81], [2.0, 8.47, 24.71], [0.01, 7.19, 24.83], [3.97, 5.85, 27.0], [2.0, 9.78, 26.64], [1.91, 8.71, 28.74], [3.91, 7.5, 28.96], [0.01, 4.68, 57.3], [0.31, 6.29, 56.95], [1.89, 2.68, 57.24], [0.17, 2.57, 55.19], [0.52, 2.31, 53.33], [2.21, 2.47, 53.33], [0.24, 4.4, 53.33], [0.19, 6.36, 51.47], [2.17, 2.67, 49.75], [0.59, 2.44, 49.74], [0.29, 4.51, 49.4], [0.28, 2.61, 47.81], [0.59, 4.34, 47.47], [2.16, 4.58, 47.46], [0.18, 4.46, 45.74], [0.54, 4.21, 43.89], [2.21, 4.48, 43.9], [0.26, 2.51, 43.9], [0.19, 4.46, 42.04], [2.17, 4.57, 40.32], [0.59, 4.34, 40.31], [0.29, 2.61, 39.97], [0.28, 4.51, 38.38], [0.59, 6.25, 38.04], [2.16, 2.68, 38.03], [0.18, 2.55, 36.31], [0.46, 2.39, 34.52], [2.15, 2.54, 34.39], [0.18, 4.46, 34.38], [0.02, 6.47, 32.55], [2.0, 2.81, 30.37], [0.3, 2.82, 30.83], [3.96, 4.48, 30.36], [0.01, 8.49, 57.3], [0.31, 10.09, 56.95], [1.89, 6.49, 57.24], [0.17, 6.38, 55.19], [0.52, 6.12, 53.33], [2.21, 6.28, 53.33], [0.24, 8.21, 53.33], [0.19, 10.17, 51.47], [2.17, 6.48, 49.75], [0.59, 6.24, 49.74], [0.29, 8.32, 49.4], [0.28, 6.41, 47.81], [0.59, 8.15, 47.47], [2.16, 8.39, 47.46], [0.18, 8.26, 45.74], [0.54, 8.02, 43.89], [2.21, 8.28, 43.9], [0.26, 6.32, 43.9], [0.19, 8.27, 42.04], [2.17, 8.38, 40.32], [0.59, 8.15, 40.31], [0.29, 6.41, 39.97], [0.28, 8.32, 38.38], [0.59, 10.05, 38.04], [2.16, 6.48, 38.03], [0.18, 6.36, 36.31], [0.43, 6.22, 34.49], [2.14, 6.33, 34.42], [0.19, 8.24, 34.45], [0.24, 10.07, 32.47], [1.95, 6.23, 30.75], [0.34, 6.12, 30.91], [1.8, 10.05, 30.02], [0.01, 0.88, 57.3], [0.31, 2.48, 56.95], [1.89, 10.29, 57.24], [0.17, 10.19, 55.19], [0.52, 9.92, 53.33], [2.21, 10.08, 53.33], [0.24, 0.6, 53.33], [0.19, 2.56, 51.47], [2.17, 10.28, 49.75], [0.59, 10.05, 49.74], [0.29, 0.7, 49.4], [0.28, 10.22, 47.81], [0.59, 0.54, 47.47], [2.16, 0.77, 47.46], [0.18, 0.65, 45.74], [0.54, 0.41, 43.89], [2.21, 0.67, 43.9], [0.26, 10.12, 43.9], [0.19, 0.65, 42.04], [2.17, 0.77, 40.32], [0.59, 0.53, 40.31], [0.29, 10.22, 39.97], [0.28, 0.7, 38.38], [0.59, 2.44, 38.04], [2.16, 10.29, 38.03], [0.18, 10.17, 36.31], [0.46, 9.98, 34.48], [2.18, 10.1, 34.43], [0.2, 0.65, 34.36], [0.19, 2.67, 32.45], [2.11, 0.43, 31.99], [1.01, 10.99, 31.24], [0.08, 0.94, 30.16]], "relaxed_positions_A": [[3.98, 11.01, 7.27], [1.99, 3.95, 6.7], [1.99, 2.84, 8.82], [0.0, 1.53, 8.84], [0.0, 11.41, 10.88], [1.99, 4.13, 10.84], [1.99, 2.85, 12.85], [0.0, 1.55, 12.85], [0.0, 0.0, 14.84], [1.99, 4.16, 14.84], [1.99, 2.85, 16.83], [0.0, 1.55, 16.83], [0.0, 0.0, 18.82], [1.99, 4.16, 18.82], [1.99, 2.85, 20.81], [0.0, 1.55, 20.81], [0.0, 0.0, 22.81], [1.99, 4.16, 22.81], [1.99, 2.94, 24.84], [3.98, 1.61, 24.82], [-0.0, 11.24, 26.59], [1.99, 4.28, 26.85], [2.01, 2.7, 28.56], [0.03, 1.39, 28.56], [3.98, 5.31, 7.27], [1.99, 9.66, 6.7], [1.99, 8.55, 8.82], [0.0, 7.24, 8.84], [0.0, 5.7, 10.88], [1.99, 9.84, 10.84], [1.99, 8.56, 12.85], [0.0, 7.26, 12.85], [0.0, 5.71, 14.84], [1.99, 9.87, 14.84], [1.99, 8.56, 16.83], [0.0, 7.26, 16.83], [0.0, 5.71, 18.82], [1.99, 9.87, 18.82], [1.99, 8.56, 20.81], [0.0, 7.26, 20.81], [0.0, 5.71, 22.81], [1.99, 9.87, 22.81], [1.99, 8.46, 24.72], [0.0, 7.18, 24.84], [3.98, 5.85, 27.04], [1.99, 9.78, 26.64], [1.91, 8.73, 28.76], [3.91, 7.52, 28.96], [0.02, 4.69, 57.19], [0.32, 6.29, 56.82], [1.91, 2.7, 57.1], [0.15, 2.58, 55.08], [0.5, 2.27, 53.24], [2.21, 2.39, 53.25], [0.24, 4.36, 53.22], [0.17, 6.38, 51.4], [2.15, 2.63, 49.7], [0.56, 2.67, 49.68], [0.26, 4.5, 49.34], [0.26, 2.6, 47.76], [0.56, 4.58, 47.41], [2.15, 4.53, 47.39], [0.17, 4.46, 45.69], [0.49, 4.18, 43.85], [2.2, 4.29, 43.84], [0.23, 2.45, 43.83], [0.16, 4.48, 42.0], [2.14, 4.52, 40.3], [0.55, 4.54, 40.29], [0.24, 2.58, 40.0], [0.23, 4.49, 38.34], [0.53, 6.44, 38.07], [2.13, 2.61, 38.04], [0.13, 2.48, 36.32], [0.37, 2.38, 34.57], [2.09, 2.5, 34.42], [0.11, 4.4, 34.43], [0.0, 6.36, 32.52], [2.0, 2.82, 30.44], [-0.1, 2.8, 30.89], [3.99, 4.48, 30.27], [0.02, 8.5, 57.19], [0.32, 10.1, 56.82], [1.91, 6.51, 57.1], [0.15, 6.39, 55.07], [0.5, 6.08, 53.24], [2.21, 6.19, 53.25], [0.24, 8.16, 53.22], [0.17, 10.18, 51.4], [2.15, 6.44, 49.7], [0.56, 6.48, 49.68], [0.26, 8.31, 49.33], [0.26, 6.4, 47.76], [0.57, 8.38, 47.41], [2.15, 8.34, 47.39], [0.17, 8.27, 45.69], [0.5, 7.98, 43.85], [2.21, 8.1, 43.84], [0.23, 6.26, 43.84], [0.17, 8.28, 42.0], [2.14, 8.31, 40.29], [0.55, 8.33, 40.28], [0.23, 6.41, 39.96], [0.23, 8.3, 38.33], [0.54, 10.24, 38.04], [2.11, 6.41, 37.99], [0.12, 6.36, 36.28], [0.38, 6.17, 34.49], [2.09, 6.27, 34.4], [0.14, 8.22, 34.39], [0.19, 10.07, 32.37], [1.95, 6.25, 30.71], [0.33, 6.08, 30.89], [1.83, 10.13, 29.95], [0.02, 0.88, 57.19], [0.32, 2.49, 56.82], [1.91, 10.31, 57.1], [0.15, 10.19, 55.07], [0.5, 9.89, 53.24], [2.21, 10.0, 53.25], [0.24, 0.55, 53.22], [0.17, 2.57, 51.4], [2.15, 10.24, 49.7], [0.56, 10.28, 49.68], [0.26, 0.69, 49.34], [0.26, 10.21, 47.76], [0.57, 0.77, 47.42], [2.15, 0.73, 47.39], [0.17, 0.67, 45.69], [0.5, 0.37, 43.86], [2.21, 0.48, 43.85], [0.23, 10.06, 43.86], [0.16, 0.63, 42.01], [2.14, 0.67, 40.31], [0.56, 0.67, 40.29], [0.24, 10.19, 39.94], [0.23, 0.68, 38.36], [0.54, 2.62, 38.15], [2.12, 10.22, 37.97], [0.16, 10.19, 36.23], [0.41, 9.98, 34.44], [2.12, 10.08, 34.34], [0.12, 0.62, 34.31], [-0.01, 2.69, 32.49], [2.05, 0.47, 31.98], [0.99, 11.0, 31.2], [0.02, 0.91, 30.14]], "largest_force_eV_per_A": 0.004}, "notes_on_the_results": {"warnings": ["In the slab of V₂MoO₈, the elements' potentials have shifted from the bulk's by amounts that differ by 0.29 eV, and their mean places its edges.", "The joined cell has rearranged, moving an atom of O in V₂MoO₈ by 2.5 Å, and another search could end elsewhere.", "The film is thin, and has vacuum above it, so one under an electrode could keep more polarisation. Where the cell is wide enough, it may have lost its field by splitting into columns that are polarised in opposite directions, in a pattern that depends on the cell and can differ between the joined cell and the film alone. The comparison with measurements had nearly rigid films, and doesn't test a freed one.", "The pairs of endings were ranked with nearly rigid films, and another could come first if its film were freed too. The standard errors don't allow for that, or for a tie.", "In r²SCAN+rVV10 the joined cell has next to no gap, so charge may have passed between the crystals, which can keep the film polarised there. Its structure and bonding are less sure for that.", "Only the first pair of endings had its film freed, so the others' values aren't given."], "why_null": "Values of work_of_separation_J_per_m2, other_endings, valence_offset_eV, conduction_offset_eV, interface_dipole_eV and alignment that aren't known to be sound are left out."}, "run_times": ["structure search with the learned potential PET-MAD and D3 (147 atoms): 375 s on 16 vCPUs (AMD EPYC).", "r²SCAN+rVV10 potentials and edges of a bulk crystal in our DFT code, 2 runs (4 to 11 atoms): 5 to 14 s each on 16 vCPUs (AMD EPYC, Intel Xeon).", "HSE06 band edges of a bulk crystal in our DFT code, 2 runs (4 to 11 atoms): 8 to 19 s each on 16 vCPUs (AMD EPYC, Intel Xeon).", "r²SCAN+rVV10 relaxation of a slab in our DFT code, 6 runs (48 to 147 atoms): 51 to 2,483 s each on 16 vCPUs (Intel Xeon).", "r²SCAN+rVV10 single point of a slab in our DFT code, 5 runs (48 to 147 atoms): 33 to 208 s each on 16 vCPUs (Intel Xeon).", "r²SCAN+rVV10 single point of a slab in our DFT code, 2 runs (147 atoms): 283 to 368 s each on 16 vCPUs (Intel Xeon).", "r²SCAN+rVV10 single point of a slab in our DFT code, 3 runs (48 to 99 atoms): 38 to 406 s each on 8 vCPUs (AMD EPYC, Intel Xeon).", "potentials and band edges of a bulk crystal in our DFT code, in r²SCAN+rVV10, 2 runs (4 to 11 atoms): 4 to 7 s each on 16 vCPUs (AMD EPYC, Intel Xeon).", "r²SCAN+rVV10 relaxation of a slab in our DFT code, by its own optimiser, 2 runs (99 to 147 atoms): 86 to 574 s each on 32 vCPUs (AMD EPYC, Intel Xeon).", "HSE06 band edges of InGaP₂, at listed points and over the zone, in our DFT code (4 atoms): 10 s on 16 vCPUs (Intel Xeon).", "HSE06 band edges of V₂MoO₈, at listed points and over the zone, in our DFT code (11 atoms): 15 s on 16 vCPUs (AMD EPYC)."]}